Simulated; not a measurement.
{"series": "Single impacts of Ar on a rearranged form of amorphous Si₃N₄ with F and NH, along the normal, aimed at point 1 of an evenly scattered sequence", "what_changes": "the impact's energy", "about": "These values are gathered from the members' own records, and the series may have further members that aren't given here. A pair of members is compared in the methods that have both. The methods disagree on it if two put it in opposite orders, each by more than any stated margin, and it's otherwise too close to tell if one is within that margin. Signs are counted likewise. A percentage is null where the mean size is within the margin. Agreement between methods doesn't show that they're right.", "quantities": [{"quantity": "the share of its energy that the projectile takes away, in %", "methods_and_checks": ["Each value is from one trajectory of a neutral atom into a slab at rest, by Born–Oppenheimer dynamics in VASP in the functional that is named. It hasn't been checked against measurements. The periodic cells are small, which can change what leaves and the damage. Such cells were tested against much larger ones with Ar, on a learned potential. Where either cell lost an atom off its top, both lost as many in about 70%. The counts of broken bonds differed by 28% of their mean. Bonds are judged by distance."], "members": [{"member": "15 eV", "note": "In r²SCAN: The Ar is reflected, and keeps 2.27 eV (15.1% of its energy). Nothing else leaves within 261 fs. No bond is left broken or new.", "r²SCAN": 15.1}, {"member": "25 eV", "note": "In r²SCAN: The Ar is reflected, and keeps 2.62 eV (10.5% of its energy). Nothing else leaves within 318 fs. No bond is left broken or new. Its own record lists a doubt.", "r²SCAN": 10.5}, {"member": "35 eV", "note": "In r²SCAN: The Ar is reflected, and keeps 2.66 eV (7.6% of its energy). Nothing else leaves within 354 fs. Once relaxed, atoms of the slab that have moved by over 1 Å: 3 H (the deepest began 0.7 Å beneath the host's top), of which 2 took a like atom's place (1 with no change of bonds, as when a group turns). The furthest move is 4.01 Å. Bonds between its remaining atoms that are broken: 1 N–H. New ones: 1 N–H (1.02 Å). Its own record lists a doubt.", "r²SCAN": 7.6}, {"member": "50 eV", "note": "In r²SCAN: The Ar is reflected, and keeps 2.83 eV (5.7% of its energy). Nothing else leaves within 351 fs. Once relaxed, atoms of the slab that have moved by over 1 Å: 2 Si, 1 N, 1 F and 1 H (the deepest began 3.0 Å beneath the host's top). The furthest move is 3.31 Å. Bonds between its remaining atoms that are broken: 3 Si–N. New ones: 4 Si–N and 1 Si–H (1.74 to 2.08 Å). Its own record lists a doubt.", "r²SCAN": 5.7}]}, {"quantity": "the projectile's greatest depth beneath the host's highest atom, in Å", "methods_and_checks": ["Each value is from one trajectory of a neutral atom into a slab at rest, by Born–Oppenheimer dynamics in VASP in the functional that is named. It hasn't been checked against measurements."], "members": [{"member": "15 eV", "r²SCAN": -0.2}, {"member": "25 eV", "note": "Its own record lists a doubt.", "r²SCAN": 0.18}, {"member": "35 eV", "note": "Its own record lists a doubt.", "r²SCAN": 0.42}, {"member": "50 eV", "note": "Its own record lists a doubt.", "r²SCAN": 0.79}]}, {"quantity": "the greatest kinetic energy of any of the slab's atoms, in eV", "methods_and_checks": ["Each value is from one trajectory of a neutral atom into a slab at rest, by Born–Oppenheimer dynamics in VASP in the functional that is named. It hasn't been checked against measurements."], "members": [{"member": "15 eV", "r²SCAN": 2.72}, {"member": "25 eV", "note": "Its own record lists a doubt.", "r²SCAN": 4.25}, {"member": "35 eV", "note": "Its own record lists a doubt.", "r²SCAN": 5.22}, {"member": "50 eV", "note": "Its own record lists a doubt.", "r²SCAN": 8.13}]}, {"quantity": "the potential energy at the step with the greatest force on the projectile, in eV", "methods_and_checks": ["Single points in VASP on structures from one r²SCAN trajectory for each member, counted from the slab at rest and the projectile far away. All the methods share those structures, and what an impact leaves is partly chance, so their agreement doesn't make a jump between members a trend. No such energy has been checked against a measurement."], "members": [{"member": "15 eV", "r²SCAN": 7.89, "r²SCAN+rVV10": 7.72, "PBEsol": 7.33, "RPBE": 8.38}, {"member": "25 eV", "note": "Its own record lists a doubt.", "r²SCAN": 12.32, "r²SCAN+rVV10": 12.14, "PBEsol": 11.61, "RPBE": 12.88}, {"member": "35 eV", "note": "Its own record lists a doubt.", "r²SCAN": 15.92, "r²SCAN+rVV10": 15.74, "PBEsol": 15.14, "RPBE": 16.54}, {"member": "50 eV", "note": "Its own record lists a doubt.", "r²SCAN": 21.93, "r²SCAN+rVV10": 21.76, "PBEsol": 21.07, "RPBE": 22.63}], "agreement": {"margin": 0.2, "all methods": {"on_each_member's_sign": {"agree": 4, "disagree": 0}, "on_each_pair's_order": {"agree": 6, "disagree": 0}}, "r²SCAN+rVV10 against r²SCAN": {"on_each_member's_sign": {"agree": 4, "disagree": 0}, "on_each_pair's_order": {"agree": 6, "disagree": 0}, "mean_difference": -0.175, "mean_absolute_difference_as_percent_of_the_mean_size": 1.2, "mean_absolute_difference_in_changes_between_members_as_percent_of_their_mean_size": 0.1}, "PBEsol against r²SCAN": {"on_each_member's_sign": {"agree": 4, "disagree": 0}, "on_each_pair's_order": {"agree": 6, "disagree": 0}, "mean_difference": -0.727, "mean_absolute_difference_as_percent_of_the_mean_size": 5.0, "mean_absolute_difference_in_changes_between_members_as_percent_of_their_mean_size": 2.1}, "RPBE against r²SCAN": {"on_each_member's_sign": {"agree": 4, "disagree": 0}, "on_each_pair's_order": {"agree": 6, "disagree": 0}, "mean_difference": 0.593, "mean_absolute_difference_as_percent_of_the_mean_size": 4.1, "mean_absolute_difference_in_changes_between_members_as_percent_of_their_mean_size": 1.5}}}, {"quantity": "the lasting energy of the relaxed slab and of all that left it, in eV", "methods_and_checks": ["Single points in VASP on structures from one r²SCAN trajectory for each member, counted from the slab at rest and the projectile far away. All the methods share those structures, and what an impact leaves is partly chance, so their agreement doesn't make a jump between members a trend. No such energy has been checked against a measurement. The periodic cells are small, which can change what leaves and the damage. Such cells were tested against much larger ones with Ar, on a learned potential. Where either cell lost an atom off its top, both lost as many in about 70%. The counts of broken bonds differed by 28% of their mean. Bonds are judged by distance."], "members": [{"member": "15 eV", "note": "No bond is left broken or new."}, {"member": "25 eV", "note": "No bond is left broken or new. Its own record lists a doubt."}, {"member": "35 eV", "note": "Its own record lists a doubt.", "r²SCAN": 0.68, "r²SCAN+rVV10": 0.67, "PBEsol": 0.58, "RPBE": 0.59}, {"member": "50 eV", "note": "Its own record lists a doubt.", "r²SCAN": 6.7, "r²SCAN+rVV10": 6.62, "PBEsol": 6.11, "RPBE": 6.47}], "agreement": {"margin": 0.3, "all methods": {"on_each_member's_sign": {"agree": 2, "disagree": 0}, "on_each_pair's_order": {"agree": 1, "disagree": 0}}, "r²SCAN+rVV10 against r²SCAN": {"on_each_member's_sign": {"agree": 2, "disagree": 0}, "on_each_pair's_order": {"agree": 1, "disagree": 0}, "mean_difference": -0.045, "mean_absolute_difference_as_percent_of_the_mean_size": 1.2, "mean_absolute_difference_in_changes_between_members_as_percent_of_their_mean_size": 1.2}, "PBEsol against r²SCAN": {"on_each_member's_sign": {"agree": 2, "disagree": 0}, "on_each_pair's_order": {"agree": 1, "disagree": 0}, "mean_difference": -0.345, "mean_absolute_difference_as_percent_of_the_mean_size": 9.3, "mean_absolute_difference_in_changes_between_members_as_percent_of_their_mean_size": 8.1}, "RPBE against r²SCAN": {"on_each_member's_sign": {"agree": 2, "disagree": 0}, "on_each_pair's_order": {"agree": 1, "disagree": 0}, "mean_difference": -0.16, "mean_absolute_difference_as_percent_of_the_mean_size": 4.3, "mean_absolute_difference_in_changes_between_members_as_percent_of_their_mean_size": 2.3}}}]}